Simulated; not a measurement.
{"material": "R-3 MgTiO₃(01-12) on P6₃mc AlN(11-20)", "family": "junctions of semiconductors and insulators", "design": {"substrate": "AlN", "film": "MgTiO3", "fit": 1}, "method": "One abrupt interface between two stoichiometric slabs in vacuum, at 0 K, with the film strained to the substrate. Indices are on the axes of each space group's standard setting. Each crystal was relaxed beforehand in r²SCAN+rVV10 in VASP. The learned potential PET-MAD ranked its faces and endings, and with D3 chose the arrangement, and but for magnetic metals and some other magnets set the film's thinning and inner displacements and each slab's far face, which DFT holds as they are. r²SCAN+rVV10 in our DFT code (PAW, 480 eV, dipole correction) relaxed up to 6 Å on each side of the interface, and the same atoms of each slab alone, for up to three pairs of endings. The values are those of the pair with the highest work of separation less the cost of its two cuts, which is the potential's less what the bare slabs gain in DFT. Band edges are those of the unstrained bulk crystals in HSE06, plus any spin–orbit shift from r²SCAN in VASP, lined up by the atoms' potentials in each slab's middle, and followed to the interface along any field there.", "check_against_measurements": {"summary": "The valence offsets were compared with published measurements on 103 pairs, whatever face was measured, and the conduction offsets on 40, many of them derived from measured gaps. They were 0.91 and 0.93 eV off (root mean square). Half of the valence offsets were within 0.38 eV, but 19 missed by over 1 eV, and the worst by 3.9 eV. Sorted afterwards, those with a face that is said to be made neutral by a partly filled plane, or with a warning of a field, did no better than predicting no change, and those with a gap of over 6 eV were about 1.2 eV off. The work and the dipole are unchecked. About a fifth of the library was added after this comparison: most of its magnets, ordered alloys and semimetals, every crystal of over 24 atoms, and those with Pr, Nd or a noble gas.", "properties": {"valence offset": {"bar": "missed, with a mean error in a change of 0.92 eV, against a bar of 0.35 and 1.76 for predicting no change", "least_change_taken_as_resolved": "0.95 eV"}, "conduction offset": {"bar": "missed, with a mean error in a change of 0.70 eV, against a bar of 0.35 and 1.42 for predicting no change", "least_change_taken_as_resolved": "0.95 eV"}}}, "known_limit": "Our DFT code often warns that a k-mesh, which is shifted off Γ, lacks the crystal's symmetry. For 107 bulk crystals with that warning, the HSE06 gaps were within 0.1 eV of VASP's. Its effect on the slabs is untested.", "warnings": ["Nothing tests how far the two crystals would react in time, or whether this interface could be grown. Other faces, endings or oxygen contents can give very different values."], "substrate": {"formula": "AlN", "space_group": "P6_3mc", "lattice_lengths_A": [3.102, 3.102, 4.972], "face": "(11-20)", "cells_in_the_ending": 1, "outer_planes_before_relaxing": "Al₂N₂, Al₂N₂ at 1.6 Å", "on_the_relaxed_bare_face": "each element's outermost atom lies at a depth of 0.0 Å for N and 0.2 Å for Al", "hse06_gap_eV": 5.64, "r2scan_rvv10_gap_without_spin_orbit_coupling_eV": 4.88, "spin_orbit_coupling_included": false, "bare_ionisation_energy_eV": 6.85, "bare_electron_affinity_eV": 1.2}, "film": {"formula": "MgTiO3", "space_group": "R-3", "lattice_lengths_A": [5.045, 5.045, 13.805], "face": "(01-12)", "cells_in_the_ending": 1, "outer_planes_before_relaxing": "O₂, MgTi at 0.4 Å, O₂ at 1.2 Å, MgTiO at 2.1 Å", "on_the_relaxed_bare_face": "each element's outermost atom lies at a depth of 0.0 Å for O, 0.4 Å for Mg and 0.5 Å for Ti", "note": "The lattice lengths are the unstrained crystal's, and the bare levels the strained film's.", "hse06_gap_eV": 5.27, "r2scan_rvv10_gap_without_spin_orbit_coupling_eV": 4.02, "spin_orbit_coupling_included": false, "bare_ionisation_energy_eV": 7.62, "bare_electron_affinity_eV": 2.35}, "fit": "1 cell of MgTiO₃(01-12) on 1 of AlN(11-20), with [2-1-10] along [0001], in 26.7 Å² and 98 atoms; the film is strained by −1.4% and −1.4% in the plane and +1.5% along its normal", "values": {"valence_offset_eV": -1.31, "conduction_offset_eV": -1.69, "work_of_separation_J_per_m2": 3.22, "shortest_distance_across_A": 1.79, "interface_dipole_eV": -0.53, "alignment": "staggered (type II), with the lower conduction edge in MgTiO₃ and the higher valence edge in AlN"}, "standard_errors": {}, "definitions": {"valence_offset_eV": "The film's valence edge less the substrate's.", "conduction_offset_eV": "The film's conduction edge less the substrate's.", "work_of_separation_J_per_m2": "The energy to part the interface into two relaxed slabs, with the film still strained.", "shortest_distance_across_A": "The shortest distance between an atom of the substrate and one of the film.", "interface_dipole_eV": "How far joining raises the film's levels against the substrate's, from where a common vacuum level puts them."}, "search": ["the learned potential PET-MAD, with D3's dispersion, relaxed 32 placings, and has a work of separation of 3.35 J/m² for this one", "AlN ends, before relaxing and in one cell of its face, in Al₂N₂, Al₂N₂ at 1.6 Å", "MgTiO₃ ends, before relaxing and in one cell of its face, in O₂, MgTi at 0.4 Å, O₂ at 1.2 Å, MgTiO at 2.1 Å"], "other_endings": [], "bonding": "shortest distance across 1.79 Å (O–Al, the film's atom first); contacts within 1.17 times their covalent radii and 0.7 Å of both atoms' shortest: O–Al 7.5 per nm² at 1.79–1.87 Å, Ti–N 3.7 per nm² at 1.98 Å, Mg–N 3.7 per nm² at 2.08 Å", "structure": {"cell_A": [[4.972, 0.0, 0.0], [0.0, 5.372, 0.0], [0.0, 0.0, 50.4]], "symbols": "Al Al N N Al Al N N Al Al N N Al Al N N Al Al N N Al Al N N Al Al N N Al Al N N Al Al N N Al Al N N Al Al N N Al Al N N O O Ti Mg O O Mg Ti O O O O Ti Mg O O Mg Ti O O O O Ti Mg O O Mg Ti O O O O Ti Mg O O Mg Ti O O O O Ti Mg O O Mg Ti O O", "substrate_atoms": 48, "positions_from_the_learned_potential_A": [[4.87, 0.73, 7.44], [2.38, 4.64, 7.44], [3.11, 0.9, 7.27], [0.62, 4.48, 7.27], [0.0, 3.57, 8.76], [2.49, 1.8, 8.76], [3.08, 3.58, 8.79], [0.59, 1.79, 8.79], [4.96, 0.89, 10.37], [2.48, 4.48, 10.37], [3.06, 0.91, 10.35], [0.58, 4.47, 10.35], [4.96, 3.58, 11.9], [2.48, 1.79, 11.9], [3.07, 3.58, 11.9], [0.58, 1.79, 11.9], [4.96, 0.9, 13.45], [2.48, 4.48, 13.45], [3.07, 0.9, 13.45], [0.58, 4.48, 13.45], [4.96, 3.58, 15.0], [2.48, 1.79, 15.0], [3.07, 3.58, 15.0], [0.58, 1.79, 15.0], [4.96, 0.9, 16.55], [2.48, 4.48, 16.55], [3.07, 0.9, 16.55], [0.58, 4.48, 16.55], [4.96, 3.58, 18.1], [2.48, 1.79, 18.1], [3.07, 3.58, 18.1], [0.58, 1.79, 18.1], [4.96, 0.89, 19.66], [2.47, 4.48, 19.64], [3.07, 0.9, 19.65], [0.58, 4.48, 19.65], [4.95, 3.58, 21.19], [2.48, 1.8, 21.2], [3.06, 3.58, 21.17], [0.59, 1.79, 21.22], [0.0, 0.87, 22.76], [2.46, 4.47, 22.73], [3.09, 0.88, 22.75], [0.57, 4.47, 22.75], [4.88, 3.57, 24.26], [2.54, 1.83, 24.24], [3.01, 3.56, 24.18], [0.65, 1.74, 24.34], [3.46, 1.6, 43.13], [4.38, 4.35, 42.98], [2.96, 5.35, 42.59], [0.18, 2.52, 42.68], [1.74, 3.8, 42.08], [1.22, 0.98, 41.93], [2.71, 2.3, 41.17], [0.4, 4.87, 41.18], [3.6, 0.26, 40.85], [4.56, 2.98, 40.7], [1.0, 4.77, 39.43], [1.96, 2.12, 39.28], [0.28, 2.86, 39.0], [2.8, 0.22, 38.98], [4.3, 1.47, 38.24], [3.76, 4.01, 38.16], [0.29, 5.28, 37.41], [2.79, 2.62, 37.39], [1.11, 3.36, 37.12], [2.1, 0.72, 37.0], [3.47, 2.48, 35.66], [4.46, 5.2, 35.54], [2.78, 0.57, 35.26], [0.31, 3.28, 35.25], [1.82, 4.55, 34.5], [1.27, 1.71, 34.41], [2.78, 2.98, 33.66], [0.3, 0.32, 33.65], [3.6, 1.06, 33.37], [4.58, 3.78, 33.25], [0.99, 0.18, 31.91], [1.97, 2.9, 31.8], [0.3, 3.64, 31.52], [2.79, 0.98, 31.5], [4.3, 2.24, 30.75], [3.76, 4.78, 30.66], [0.28, 0.67, 29.92], [2.8, 3.38, 29.91], [1.13, 4.13, 29.64], [2.09, 1.47, 29.54], [3.48, 3.23, 28.16], [4.43, 0.58, 28.05], [2.74, 1.32, 27.8], [0.35, 4.01, 27.78], [1.82, 5.29, 27.05], [1.26, 2.42, 26.96], [2.85, 3.81, 26.23], [0.26, 1.0, 26.14], [3.44, 1.59, 25.85], [4.83, 4.5, 25.79]], "relaxed_positions_A": [[4.87, 0.73, 7.44], [2.38, 4.64, 7.44], [3.11, 0.9, 7.27], [0.62, 4.48, 7.27], [0.0, 3.57, 8.76], [2.49, 1.8, 8.76], [3.08, 3.58, 8.79], [0.59, 1.79, 8.79], [4.96, 0.89, 10.37], [2.48, 4.48, 10.37], [3.06, 0.91, 10.35], [0.58, 4.47, 10.35], [4.96, 3.58, 11.9], [2.48, 1.79, 11.9], [3.07, 3.58, 11.9], [0.58, 1.79, 11.9], [4.96, 0.9, 13.45], [2.48, 4.48, 13.45], [3.07, 0.9, 13.45], [0.58, 4.48, 13.45], [4.96, 3.58, 15.0], [2.48, 1.79, 15.0], [3.07, 3.58, 15.0], [0.58, 1.79, 15.0], [4.96, 0.9, 16.55], [2.48, 4.48, 16.55], [3.07, 0.9, 16.55], [0.58, 4.48, 16.55], [4.96, 3.58, 18.1], [2.48, 1.79, 18.1], [3.07, 3.58, 18.1], [0.58, 1.79, 18.1], [4.96, 0.89, 19.66], [2.48, 4.48, 19.64], [3.07, 0.9, 19.66], [0.58, 4.48, 19.65], [4.95, 3.58, 21.2], [2.48, 1.8, 21.21], [3.06, 3.58, 21.18], [0.58, 1.78, 21.22], [0.0, 0.87, 22.77], [2.46, 4.47, 22.73], [3.08, 0.88, 22.76], [0.57, 4.46, 22.76], [4.88, 3.57, 24.27], [2.54, 1.83, 24.26], [3.02, 3.56, 24.18], [0.65, 1.74, 24.35], [3.46, 1.61, 43.16], [4.39, 4.36, 43.01], [2.96, 5.36, 42.62], [0.18, 2.53, 42.71], [1.74, 3.81, 42.11], [1.22, 0.98, 41.96], [2.71, 2.31, 41.2], [0.4, 4.88, 41.21], [3.6, 0.27, 40.88], [4.56, 2.99, 40.73], [1.0, 4.78, 39.46], [1.96, 2.13, 39.31], [0.28, 2.87, 39.03], [2.8, 0.23, 39.01], [4.3, 1.47, 38.27], [3.76, 4.02, 38.19], [0.29, 5.29, 37.44], [2.79, 2.63, 37.42], [1.11, 3.37, 37.15], [2.1, 0.72, 37.03], [3.47, 2.49, 35.69], [4.46, 5.21, 35.57], [2.78, 0.58, 35.29], [0.31, 3.29, 35.28], [1.82, 4.56, 34.53], [1.27, 1.71, 34.44], [2.78, 2.99, 33.69], [0.3, 0.33, 33.68], [3.6, 1.06, 33.4], [4.58, 3.79, 33.28], [0.99, 0.18, 31.94], [1.97, 2.9, 31.83], [0.3, 3.64, 31.55], [2.79, 0.98, 31.53], [4.31, 2.25, 30.78], [3.76, 4.78, 30.68], [0.28, 0.68, 29.93], [2.8, 3.38, 29.93], [1.13, 4.14, 29.67], [2.09, 1.48, 29.56], [3.49, 3.23, 28.18], [4.43, 0.58, 28.07], [2.74, 1.32, 27.82], [0.35, 4.01, 27.8], [1.82, 5.29, 27.06], [1.26, 2.42, 26.98], [2.86, 3.81, 26.24], [0.26, 1.0, 26.15], [3.45, 1.6, 25.88], [4.83, 4.5, 25.8]], "largest_force_eV_per_A": 0.017}, "run_times": ["structure search with the learned potential PET-MAD and D3 (98 atoms): 207 s on 16 vCPUs (AMD EPYC).", "r²SCAN+rVV10 potentials and edges of a bulk crystal in our DFT code, 2 runs (4 to 10 atoms): 4 to 5 s each on 16 vCPUs (AMD EPYC).", "HSE06 band edges of a bulk crystal in our DFT code, 2 runs (4 to 10 atoms): 7 to 8 s each on 16 vCPUs (AMD EPYC, Intel Xeon).", "r²SCAN+rVV10 relaxation of a slab in our DFT code, 3 runs (48 to 98 atoms): 44 to 121 s each on 16 vCPUs (Intel Xeon).", "r²SCAN+rVV10 single point of a slab in our DFT code, 3 runs (48 to 98 atoms): 14 to 56 s each on 16 vCPUs (Intel Xeon)."]}